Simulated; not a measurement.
{"material": "Im-3m V(100) on P2₁/c Ag₂SiS₃(001)", "family": "metals on semiconductors and insulators", "design": {"substrate": "Ag2SiS3", "film": "V", "fit": 1}, "method": "One abrupt interface between two stoichiometric slabs in vacuum, at 0 K, with the film strained to the substrate. Indices are on the axes of each space group's standard setting. Each crystal was relaxed beforehand in r²SCAN+rVV10 in VASP. The learned potential PET-MAD ranked its faces and endings, and with D3 chose the arrangement, and but for magnetic metals and some other magnets set the film's thinning and inner displacements and each slab's far face, which DFT holds as they are. r²SCAN+rVV10 in our DFT code (PAW, 480 eV, dipole correction) relaxed up to 6 Å on each side of the interface, and the same atoms of each slab alone, for up to three pairs of endings. The values are those of the pair with the highest work of separation less the cost of its two cuts, which is the potential's less what the bare slabs gain in DFT. Band edges are those of the unstrained bulk crystals in HSE06, plus any spin–orbit shift from r²SCAN in VASP, lined up by the atoms' potentials in each slab's middle, and followed to the interface along any field there.", "check_against_measurements": {"summary": "The barriers were compared with published measurements on 249 pairs, whatever face was measured and with a pair's two barriers related by its measured gap, and were 0.45 eV off for electrons and 0.53 for holes (root mean square), with the largest misses on wide gaps. Their differences between two substrates under one metal beat predicting none, though for electrons only narrowly without the gaps of over 5 eV, but those between two metals on one substrate didn't: they were 0.44 eV off against 0.38, though 70% of those measured at 0.2 eV or more had the right sign. The works were compared with those of 62 pairs, mostly from liquid drops on ceramics or glass and then raised by 28% (the median by which the solid metals' calculated surface energies exceed their liquids' measured surface tensions), and were 0.76 J/m² too high on average, most of all on nitrides, SiC and diamond, and their differences were worse than predicting none (1.04 against 0.54 J/m²). The dipole is unchecked. Where two metals' barriers were calculated to differ by 0.65 eV or more, the measured difference was typically a third of that, so a ranking of metals is the calculation's, and may not hold in real contacts. The 25 electron barriers that were calculated at 0.6 eV or less, with 1.5 eV or more for holes, were 0.5 eV too low on average. About a fifth of the library was added after this comparison: most of its magnets, ordered alloys and semimetals, every crystal of over 24 atoms, and those with Pr, Nd or a noble gas. Eleven electron barriers with those metals, seven of them Cr's, were then 0.77 eV off, or 0.43 without Cr on BN, which was 2.2 eV too low. Three more were stopped unfinished.", "properties": {"electron barrier": {"bar": "missed, with an error in a change of substrate of 0.63 eV, against a bar of 0.40 and 1.31 for predicting no change", "least_change_taken_as_resolved": "0.65 eV"}, "hole barrier": {"bar": "missed, with an error in a change of substrate of 0.80 eV, against a bar of 0.40 and 1.71 for predicting no change", "least_change_taken_as_resolved": "0.8 eV"}}, "failed": {"a barrier's change between two metals on one substrate": "an error of 0.44 eV, against a bar of 0.40 and 0.38 for predicting no change", "work of separation": "an error in a change of 1.04 J/m², against a bar of 0.45 and 0.54 for predicting no change"}}, "known_limit": "Against measurements of liquid metals on crystals with a gap, this method's works of separation did worse than predicting no change. They are those of ideal, clean faces, and can be many times the measured ones, above all on diamond, SiC and nitrides.", "warnings": ["V is taken to have no magnetic order, and so has no spin here, whether or not r²SCAN would give it a moment.", "Nothing tests how far the two crystals would react in time, or whether this interface could be grown. Other faces, endings or oxygen contents can give very different values."], "caution": "Some of these results are doubtful; see the notes after them.", "substrate": {"formula": "Ag2SiS3", "space_group": "P2_1/c", "lattice_lengths_A": [6.587, 6.612, 13.043], "face": "(001)", "cells_in_the_ending": 1, "outer_planes_before_relaxing": "Ag, S₂ at 1.1 Å, Ag at 1.6 Å, Si₂S at 2.8 Å (the cut goes through a plane of Ag₂, and leaves it partly filled, with Ag)", "on_the_relaxed_bare_face": "each element's outermost atom lies at a depth of 0.0 Å for Ag, 0.2 Å for S and 2.0 Å for Si", "hse06_gap_eV": 2.51, "r2scan_rvv10_gap_without_spin_orbit_coupling_eV": 1.82, "spin_orbit_coupling_included": true, "bare_ionisation_energy_eV": 6.14, "bare_electron_affinity_eV": 3.63}, "film": {"formula": "V", "space_group": "Im-3m", "lattice_lengths_A": [2.979, 2.979, 2.979], "face": "(100)", "cells_in_the_ending": 1, "outer_planes_before_relaxing": "V, V at 1.5 Å, V at 3.0 Å", "note": "The lattice lengths are the unstrained crystal's, and the bare levels the strained film's.", "bare_work_function_eV": 3.91}, "fit": "5 cells of V(100) on 1 of Ag₂SiS₃(001), with [012] along [100], in 43.6 Å² and 88 atoms; the film is strained by −0.7% and −1.1% in the plane and +1.1% along its normal", "values": {"electron_barrier_eV": 1.01, "hole_barrier_eV": 1.5, "work_of_separation_J_per_m2": 2.88, "shortest_distance_across_A": 2.3, "interface_dipole_eV": -0.73}, "standard_errors": {"work_of_separation_J_per_m2": 0.01, "electron_barrier_eV": 0.01, "hole_barrier_eV": 0.01, "interface_dipole_eV": 0.01}, "definitions": {"electron_barrier_eV": "The substrate's conduction edge less the Fermi level.", "hole_barrier_eV": "The Fermi level less the substrate's valence edge.", "work_of_separation_J_per_m2": "The energy to part the interface into two relaxed slabs, with the film still strained.", "shortest_distance_across_A": "The shortest distance between an atom of the substrate and one of the film.", "interface_dipole_eV": "How far joining raises the film's levels against the substrate's, from where a common vacuum level puts them.", "standard_errors": "Rough allowances for tied endings, a field in a slab, charge in r²SCAN's bands or a semimetal's gap on the k-mesh. They aren't statistical, and leave out the method's own error."}, "search": ["the learned potential PET-MAD, with D3's dispersion, relaxed 32 placings of 2 pairs of endings, and has a work of separation of 3.14 J/m² for this one", "Ag₂SiS₃ ends, before relaxing and in one cell of its face, in Ag, S₂ at 1.1 Å, Ag at 1.6 Å, Si₂S at 2.8 Å (the cut goes through a plane of Ag₂, and leaves it partly filled, with Ag)"], "other_endings": ["in the same DFT with Ag₂SiS₃ ending in Ag, S₂ at 1.2 Å, Ag at 1.7 Å, Si₂S at 2.8 Å (the cut goes through a plane of Ag₂, and leaves it partly filled, with Ag), which ranks 0.02 J/m² behind: electron barrier 0.99 eV, hole barrier 1.52 eV, dipole −0.70 eV and work of separation 2.86 J/m², with a bare ionisation energy of 6.12 eV for Ag₂SiS₃ and V–S nearest across (its joined cell's furthest atom, of Ag, moved 2.55 Å; less sure, for a rearranged joined cell and the start of a reaction or of mixing)", "another pair of endings ties with the first, in this ranking or in the potential's alone, so its values could have come first"], "bonding": "shortest distance across 2.30 Å (V–S, the film's atom first); contacts within 1.17 times their covalent radii and 0.7 Å of both atoms' shortest: V–S 25.3 per nm² at 2.30–2.77 Å, V–Ag 23.0 per nm² at 2.65–3.43 Å, V–Si 2.3 per nm² at 2.66 Å", "structure": {"cell_A": [[6.587, 0.0, 0.0], [0.0, 6.612, 0.0], [0.0, 0.0, 46.08]], "symbols": "Ag S S Ag S Si Si S Ag S S Ag Ag S S Ag S Si Si S Ag S S Ag Ag S S Ag S Si Si S Ag S S Ag Ag S S Ag S Si Si S Ag S S Ag V V V V V V V V V V V V V V V V V V V V V V V V V V V V V V V V V V V V V V V V", "substrate_atoms": 48, "positions_from_the_learned_potential_A": [[4.3, 3.22, 6.74], [6.16, 1.69, 6.9], [2.57, 4.85, 6.87], [0.42, 3.92, 7.74], [3.1, 1.19, 8.53], [5.28, 1.07, 8.7], [3.23, 5.64, 8.69], [5.39, 5.54, 8.97], [1.72, 2.58, 10.12], [5.9, 2.01, 10.47], [2.27, 5.0, 10.45], [4.2, 3.53, 11.61], [0.81, 0.22, 11.64], [2.74, 1.68, 12.73], [5.68, 5.32, 12.79], [3.27, 5.88, 13.27], [6.18, 2.18, 14.23], [1.76, 2.28, 14.49], [6.29, 4.33, 14.52], [1.87, 4.44, 14.78], [4.78, 0.73, 15.74], [2.37, 1.29, 16.22], [5.31, 4.94, 16.27], [0.66, 6.39, 17.37], [3.86, 3.08, 17.4], [5.79, 1.63, 18.5], [2.14, 4.6, 18.55], [6.32, 4.04, 19.03], [2.65, 1.13, 19.99], [4.81, 1.03, 20.25], [2.76, 5.59, 20.29], [4.92, 5.48, 20.55], [1.24, 2.57, 21.51], [5.42, 2.01, 21.99], [1.77, 4.98, 22.04], [3.71, 3.53, 23.14], [0.32, 0.22, 23.17], [2.36, 1.7, 24.4], [5.25, 5.3, 24.53], [2.83, 5.86, 24.58], [5.58, 2.0, 25.22], [0.95, 2.44, 25.71], [5.87, 5.1, 26.59], [1.37, 4.51, 26.19], [4.13, 3.3, 27.03], [1.25, 2.11, 27.97], [2.81, 6.18, 28.08], [5.27, 0.77, 27.33], [1.39, 2.12, 39.34], [3.37, 1.46, 37.98], [1.39, 2.13, 36.47], [2.05, 4.11, 34.94], [1.4, 2.13, 33.49], [2.05, 4.12, 31.94], [1.36, 2.14, 30.52], [1.98, 4.16, 28.8], [2.7, 6.09, 39.34], [4.68, 5.43, 37.98], [2.71, 6.09, 36.47], [3.37, 1.47, 34.94], [2.71, 6.09, 33.46], [3.37, 1.47, 31.95], [2.7, 6.11, 30.49], [3.28, 1.57, 29.09], [5.34, 0.8, 39.34], [0.73, 0.14, 37.98], [5.34, 0.81, 36.47], [6.0, 2.79, 34.94], [5.34, 0.8, 33.47], [6.0, 2.78, 31.95], [5.33, 0.81, 30.44], [5.91, 2.86, 29.09], [0.07, 4.77, 39.34], [2.05, 4.11, 37.98], [0.07, 4.77, 36.47], [0.73, 0.14, 34.94], [0.07, 4.77, 33.46], [0.71, 0.14, 31.95], [0.09, 4.75, 30.43], [0.73, 0.11, 29.02], [4.02, 3.45, 39.34], [6.0, 2.79, 37.98], [4.03, 3.45, 36.47], [4.68, 5.43, 34.94], [4.02, 3.45, 33.47], [4.68, 5.43, 31.91], [3.98, 3.48, 30.46], [4.8, 5.31, 28.9]], "relaxed_positions_A": [[4.3, 3.22, 6.74], [6.16, 1.69, 6.9], [2.57, 4.85, 6.87], [0.42, 3.92, 7.74], [3.1, 1.19, 8.53], [5.28, 1.07, 8.7], [3.23, 5.64, 8.69], [5.39, 5.54, 8.97], [1.72, 2.58, 10.12], [5.9, 2.01, 10.47], [2.27, 5.0, 10.45], [4.2, 3.53, 11.61], [0.81, 0.22, 11.64], [2.74, 1.68, 12.73], [5.68, 5.32, 12.79], [3.27, 5.88, 13.27], [6.18, 2.18, 14.23], [1.76, 2.28, 14.49], [6.29, 4.33, 14.52], [1.87, 4.44, 14.78], [4.78, 0.73, 15.74], [2.37, 1.29, 16.22], [5.31, 4.94, 16.27], [0.66, 6.39, 17.37], [3.86, 3.08, 17.4], [5.79, 1.63, 18.5], [2.14, 4.6, 18.55], [6.32, 4.04, 19.03], [2.65, 1.13, 19.99], [4.81, 1.03, 20.25], [2.76, 5.59, 20.29], [4.92, 5.48, 20.55], [1.24, 2.57, 21.51], [5.42, 2.01, 21.99], [1.77, 4.98, 22.04], [3.71, 3.53, 23.14], [0.32, 0.22, 23.17], [2.28, 1.73, 24.34], [5.21, 5.32, 24.4], [2.82, 5.91, 24.63], [5.52, 2.03, 25.25], [0.9, 2.47, 25.7], [5.8, 5.15, 26.48], [1.32, 4.55, 26.15], [4.16, 3.33, 27.09], [1.22, 2.14, 27.95], [2.83, 6.18, 28.13], [5.3, 0.78, 27.38], [1.42, 2.07, 39.39], [3.4, 1.41, 38.03], [1.42, 2.07, 36.53], [2.08, 4.06, 34.99], [1.42, 2.07, 33.52], [2.08, 4.09, 31.99], [1.37, 2.12, 30.57], [1.98, 4.16, 28.82], [2.74, 6.04, 39.39], [4.71, 5.38, 38.03], [2.74, 6.04, 36.53], [3.4, 1.41, 34.99], [2.73, 6.04, 33.51], [3.4, 1.44, 32.0], [2.74, 6.07, 30.54], [3.25, 1.61, 29.14], [5.37, 0.75, 39.39], [0.76, 0.09, 38.03], [5.37, 0.75, 36.53], [6.03, 2.73, 34.99], [5.37, 0.75, 33.52], [6.03, 2.74, 31.97], [5.36, 0.79, 30.5], [5.9, 2.84, 29.18], [0.1, 4.71, 39.39], [2.08, 4.05, 38.03], [0.1, 4.72, 36.53], [0.76, 0.09, 34.99], [0.11, 4.73, 33.51], [0.74, 0.1, 32.01], [0.11, 4.75, 30.48], [0.74, 0.16, 29.09], [4.05, 3.39, 39.39], [6.03, 2.73, 38.03], [4.06, 3.4, 36.53], [4.72, 5.38, 34.99], [4.05, 3.4, 33.52], [4.71, 5.41, 31.96], [4.0, 3.47, 30.52], [4.83, 5.31, 28.95]], "largest_force_eV_per_A": 0.03}, "notes_on_the_results": {"warnings": ["Ag₂SiS₃'s bare levels, and so the dipole, are those of its partly filled plane, and may be far from a real surface's. So may the line-up, where the crystals hardly bond.", "The joined cell has rearranged, moving an atom of Ag in Ag₂SiS₃ by 2.6 Å, and another search could end elsewhere.", "The crystals have begun to react or mix, and the values include that. These atoms have lost at least half of their shortest bonds to their own crystal, and are bonded to the other: 1 Si of Ag₂SiS₃ (from S to V) and 1 S of Ag₂SiS₃ (from Si to V)."]}, "run_times": ["structure search with the learned potential PET-MAD and D3 (88 atoms): 244 s on 16 vCPUs (AMD EPYC).", "r²SCAN+rVV10 potentials and edges of a bulk crystal in our DFT code (24 atoms): 13 s on 16 vCPUs (AMD EPYC).", "HSE06 band edges of a bulk crystal in our DFT code (24 atoms): 30 s on 60 vCPUs (AMD EPYC).", "r²SCAN+rVV10 relaxation of a slab in our DFT code, 5 runs (40 to 88 atoms): 50 to 466 s each on 16 vCPUs (AMD EPYC, Intel Xeon).", "r²SCAN+rVV10 single point of a slab in our DFT code, 5 runs (40 to 88 atoms): 49 to 393 s each on 16 vCPUs (AMD EPYC, Intel Xeon)."]}